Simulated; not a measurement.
{"material": "F-43m SiC(110) on P-4m2 Ga₂AsP(112) [zincblende (110)]", "family": "junctions of semiconductors and insulators", "design": {"substrate": "Ga2AsP", "film": "SiC", "fit": 1}, "method": "One abrupt interface between two stoichiometric slabs in vacuum, at 0 K, with the film strained to the substrate. Indices are on the axes of each space group's standard setting. Each crystal was relaxed beforehand in r²SCAN+rVV10 in VASP. The learned potential PET-MAD ranked its faces and endings, and with D3 chose the arrangement, and but for magnetic metals and some other magnets set the film's thinning and inner displacements and each slab's far face, which DFT holds as they are. r²SCAN+rVV10 in our DFT code (PAW, 480 eV, dipole correction) relaxed up to 6 Å on each side of the interface, and the same atoms of each slab alone, for up to three pairs of endings. The values are those of the pair with the highest work of separation less the cost of its two cuts, which is the potential's less what the bare slabs gain in DFT. Band edges are those of the unstrained bulk crystals in HSE06, plus any spin–orbit shift from r²SCAN in VASP, lined up by the atoms' potentials in each slab's middle, and followed to the interface along any field there.", "check_against_measurements": {"summary": "The valence offsets were compared with published measurements on 103 pairs, whatever face was measured, and the conduction offsets on 40, many of them derived from measured gaps. They were 0.91 and 0.93 eV off (root mean square). Half of the valence offsets were within 0.38 eV, but 19 missed by over 1 eV, and the worst by 3.9 eV. Sorted afterwards, those with a face that is said to be made neutral by a partly filled plane, or with a warning of a field, did no better than predicting no change, and those with a gap of over 6 eV were about 1.2 eV off. The work and the dipole are unchecked. About a fifth of the library was added after this comparison: most of its magnets, ordered alloys and semimetals, every crystal of over 24 atoms, and those with Pr, Nd or a noble gas.", "properties": {"valence offset": {"bar": "missed, with a mean error in a change of 0.92 eV, against a bar of 0.35 and 1.76 for predicting no change", "least_change_taken_as_resolved": "0.95 eV"}, "conduction offset": {"bar": "missed, with a mean error in a change of 0.70 eV, against a bar of 0.35 and 1.42 for predicting no change", "least_change_taken_as_resolved": "0.95 eV"}}}, "known_limit": "Our DFT code often warns that a k-mesh, which is shifted off Γ, lacks the crystal's symmetry. For 107 bulk crystals with that warning, the HSE06 gaps were within 0.1 eV of VASP's. Its effect on the slabs is untested.", "warnings": ["Ga₂AsP is a small ordered cell, which stands for a crystal whose mixed atoms are usually disordered. Its gap and band edges may differ from a random one's by a few tenths of an eV.", "Nothing tests how far the two crystals would react in time, or whether this interface could be grown. Other faces, endings or oxygen contents can give very different values."], "caution": "Some of these results are doubtful; see the notes after them.", "substrate": {"formula": "Ga2AsP", "space_group": "P-4m2", "lattice_lengths_A": [3.912, 3.912, 5.561], "face": "(112)", "cells_in_the_ending": 1, "outer_planes_before_relaxing": "Ga₂AsP, Ga₂AsP at 2.0 Å", "on_the_relaxed_bare_face": "each element's outermost atom lies at a depth of 0.0 Å for As, 0.1 Å for P and 0.7 Å for Ga", "hse06_gap_eV": 1.76, "r2scan_rvv10_gap_without_spin_orbit_coupling_eV": 1.45, "spin_orbit_coupling_included": true, "bare_ionisation_energy_eV": 5.39, "bare_electron_affinity_eV": 3.63}, "film": {"formula": "SiC", "space_group": "F-43m", "lattice_lengths_A": [4.35, 4.35, 4.35], "face": "(110)", "cells_in_the_ending": 1, "outer_planes_before_relaxing": "SiC, SiC at 1.5 Å", "on_the_relaxed_bare_face": "each element's outermost atom lies at a depth of 0.0 Å for C and 0.2 Å for Si", "note": "The lattice lengths are the unstrained crystal's, and the bare levels the strained film's.", "hse06_gap_eV": 2.22, "r2scan_rvv10_gap_without_spin_orbit_coupling_eV": 1.68, "spin_orbit_coupling_included": false, "bare_ionisation_energy_eV": 7.01, "bare_electron_affinity_eV": 4.78}, "fit": "3 cells of SiC(110) on 1 of Ga₂AsP(112), with [1-1-2] along [1-10], in 43.4 Å² and 120 atoms; the film is strained by +4.1% and +3.8% in the plane and −1.0% along its normal", "values": {"valence_offset_eV": -1.41, "conduction_offset_eV": -0.94, "work_of_separation_J_per_m2": 2.13, "shortest_distance_across_A": 1.92, "interface_dipole_eV": 0.21, "alignment": "staggered (type II), with the lower conduction edge in SiC and the higher valence edge in Ga₂AsP"}, "standard_errors": {}, "definitions": {"valence_offset_eV": "The film's valence edge less the substrate's.", "conduction_offset_eV": "The film's conduction edge less the substrate's.", "work_of_separation_J_per_m2": "The energy to part the interface into two relaxed slabs, with the film still strained.", "shortest_distance_across_A": "The shortest distance between an atom of the substrate and one of the film.", "interface_dipole_eV": "How far joining raises the film's levels against the substrate's, from where a common vacuum level puts them."}, "search": ["the learned potential PET-MAD, with D3's dispersion, relaxed 32 placings, and has a work of separation of 2.03 J/m² for this one", "Ga₂AsP ends, before relaxing and in one cell of its face, in Ga₂AsP, Ga₂AsP at 2.0 Å", "SiC ends, before relaxing and in one cell of its face, in SiC, SiC at 1.5 Å", "Ga₂AsP's indices are on its ordered cell's axes, and its (112) is the (110) face of its parent zincblende"], "other_endings": [], "bonding": "shortest distance across 1.92 Å (C–P, the film's atom first); contacts within 1.17 times their covalent radii and 0.7 Å of both atoms' shortest: C–P 2.3 per nm² at 1.92 Å, C–Ga 4.6 per nm² at 1.98–2.17 Å, Si–As 2.3 per nm² at 2.30 Å, Si–Ga 2.3 per nm² at 2.52 Å", "structure": {"cell_A": [[5.533, 0.0, 0.0], [0.0, 7.845, 0.0], [0.0, 0.0, 53.76]], "symbols": "Ga As P Ga Ga As P Ga Ga As P Ga Ga As P Ga Ga As P Ga Ga As P Ga Ga As P Ga Ga As P Ga Ga As P Ga Ga As P Ga Ga As P Ga Ga As P Ga Si C Si C Si C Si C Si C Si C Si C Si C Si C Si C Si C Si C Si C Si C Si C Si C Si C Si C Si C Si C Si C Si C Si C Si C Si C Si C Si C Si C Si C Si C Si C Si C Si C Si C Si C Si C", "substrate_atoms": 48, "positions_from_the_learned_potential_A": [[1.82, 3.82, 7.48], [2.96, 5.83, 6.8], [2.92, 1.84, 6.92], [1.74, 7.78, 7.51], [4.16, 1.84, 8.94], [5.53, 3.85, 9.03], [5.53, 7.76, 9.07], [4.13, 5.85, 8.98], [1.41, 7.74, 10.99], [2.8, 1.89, 10.98], [2.79, 5.8, 10.98], [1.39, 3.88, 11.04], [4.15, 5.77, 12.92], [0.0, 7.76, 12.96], [5.53, 3.84, 12.96], [4.15, 1.92, 12.99], [1.38, 3.82, 14.88], [2.77, 5.81, 14.92], [2.77, 1.89, 14.92], [1.38, 7.81, 14.95], [4.15, 1.87, 16.84], [5.53, 3.86, 16.88], [0.0, 7.78, 16.88], [4.15, 5.86, 16.91], [1.38, 7.76, 18.8], [2.77, 1.91, 18.84], [2.77, 5.83, 18.84], [1.38, 3.91, 18.87], [4.15, 5.81, 20.77], [0.0, 7.8, 20.8], [5.53, 3.88, 20.8], [4.15, 1.96, 20.83], [1.38, 3.86, 22.73], [2.77, 5.85, 22.76], [2.77, 1.93, 22.76], [1.38, 0.0, 22.8], [4.12, 1.9, 24.68], [5.53, 3.86, 24.77], [5.51, 0.0, 24.65], [4.19, 5.89, 24.76], [1.36, 7.76, 26.53], [2.88, 1.89, 26.75], [2.67, 5.86, 26.59], [1.51, 3.88, 26.69], [3.23, 6.18, 28.87], [5.23, 7.53, 28.29], [0.96, 3.47, 28.97], [4.62, 1.97, 28.6], [5.12, 1.48, 46.77], [1.16, 2.33, 46.96], [2.17, 1.61, 45.58], [3.97, 2.29, 45.56], [4.94, 1.61, 43.98], [1.24, 2.27, 44.0], [2.17, 1.61, 42.48], [4.0, 2.27, 42.48], [4.94, 1.61, 40.96], [1.24, 2.27, 40.96], [2.17, 1.61, 39.43], [4.01, 2.27, 39.43], [4.94, 1.61, 37.91], [1.24, 2.27, 37.91], [2.17, 1.61, 36.39], [4.01, 2.27, 36.39], [4.94, 1.6, 34.87], [1.23, 2.27, 34.87], [2.16, 1.6, 33.36], [3.99, 2.26, 33.34], [4.9, 1.62, 31.79], [1.19, 2.25, 31.85], [2.16, 1.67, 30.35], [3.87, 2.39, 30.37], [3.28, 6.71, 46.77], [4.85, 7.56, 46.96], [0.33, 6.84, 45.58], [2.13, 7.52, 45.56], [3.1, 6.84, 43.98], [4.93, 7.5, 44.0], [0.33, 6.84, 42.48], [2.16, 7.5, 42.48], [3.1, 6.84, 40.96], [4.93, 7.5, 40.96], [0.33, 6.84, 39.43], [2.16, 7.5, 39.43], [3.1, 6.84, 37.91], [4.93, 7.5, 37.91], [0.33, 6.84, 36.39], [2.16, 7.5, 36.39], [3.1, 6.84, 34.87], [4.93, 7.5, 34.85], [0.34, 6.84, 33.33], [2.17, 7.51, 33.35], [3.12, 6.86, 31.82], [4.96, 7.48, 31.76], [0.51, 6.76, 30.29], [2.23, 7.5, 30.28], [1.43, 4.09, 46.77], [3.01, 4.94, 46.96], [4.02, 4.22, 45.58], [0.28, 4.91, 45.56], [1.25, 4.22, 43.98], [3.09, 4.88, 44.0], [4.02, 4.22, 42.48], [0.31, 4.89, 42.48], [1.25, 4.22, 40.96], [3.08, 4.88, 40.96], [4.02, 4.22, 39.43], [0.32, 4.88, 39.43], [1.25, 4.22, 37.91], [3.08, 4.88, 37.91], [4.02, 4.22, 36.39], [0.32, 4.88, 36.39], [1.25, 4.22, 34.88], [3.08, 4.88, 34.88], [4.01, 4.22, 33.36], [0.31, 4.89, 33.35], [1.26, 4.2, 31.86], [3.06, 4.92, 31.87], [3.98, 4.32, 30.35], [0.34, 4.74, 30.3]], "relaxed_positions_A": [[1.82, 3.82, 7.48], [2.96, 5.83, 6.8], [2.92, 1.84, 6.92], [1.74, 7.78, 7.51], [4.16, 1.84, 8.94], [5.53, 3.85, 9.03], [5.53, 7.76, 9.07], [4.13, 5.85, 8.98], [1.41, 7.74, 10.99], [2.8, 1.89, 10.98], [2.79, 5.8, 10.98], [1.39, 3.88, 11.04], [4.15, 5.77, 12.92], [0.0, 7.76, 12.96], [5.53, 3.84, 12.96], [4.15, 1.92, 12.99], [1.38, 3.82, 14.88], [2.77, 5.81, 14.92], [2.77, 1.89, 14.92], [1.38, 7.81, 14.95], [4.15, 1.87, 16.84], [5.53, 3.86, 16.88], [0.0, 7.78, 16.88], [4.15, 5.86, 16.91], [1.38, 7.76, 18.8], [2.77, 1.91, 18.84], [2.77, 5.83, 18.84], [1.38, 3.91, 18.87], [4.15, 5.81, 20.77], [0.0, 7.8, 20.8], [5.53, 3.88, 20.8], [4.15, 1.96, 20.83], [1.38, 3.86, 22.73], [2.77, 5.85, 22.76], [2.77, 1.93, 22.76], [1.38, 0.0, 22.8], [4.11, 1.9, 24.69], [5.53, 3.87, 24.77], [5.51, 0.02, 24.65], [4.19, 5.9, 24.76], [1.35, 7.77, 26.54], [2.87, 1.9, 26.77], [2.68, 5.89, 26.59], [1.51, 3.91, 26.69], [3.23, 6.18, 28.86], [5.23, 7.51, 28.31], [0.96, 3.5, 28.98], [4.63, 1.98, 28.6], [5.14, 1.47, 46.81], [1.18, 2.31, 47.0], [2.19, 1.6, 45.62], [3.99, 2.28, 45.6], [4.96, 1.59, 44.02], [1.26, 2.25, 44.04], [2.19, 1.6, 42.52], [4.02, 2.26, 42.52], [4.96, 1.59, 41.0], [1.26, 2.26, 41.0], [2.19, 1.59, 39.47], [4.02, 2.26, 39.47], [4.96, 1.59, 37.95], [1.26, 2.26, 37.95], [2.19, 1.59, 36.43], [4.02, 2.26, 36.43], [4.95, 1.59, 34.9], [1.25, 2.26, 34.91], [2.18, 1.58, 33.39], [4.01, 2.25, 33.37], [4.93, 1.6, 31.82], [1.22, 2.23, 31.87], [2.2, 1.63, 30.37], [3.89, 2.37, 30.4], [3.29, 6.69, 46.81], [4.87, 7.54, 47.0], [0.34, 6.83, 45.62], [2.15, 7.51, 45.6], [3.11, 6.82, 44.02], [4.95, 7.48, 44.04], [0.34, 6.83, 42.52], [2.17, 7.49, 42.52], [3.11, 6.82, 41.0], [4.94, 7.49, 41.0], [0.35, 6.82, 39.47], [2.18, 7.49, 39.47], [3.11, 6.82, 37.95], [4.94, 7.49, 37.95], [0.35, 6.82, 36.43], [2.18, 7.49, 36.43], [3.12, 6.82, 34.9], [4.95, 7.49, 34.89], [0.36, 6.82, 33.36], [2.2, 7.49, 33.38], [3.14, 6.84, 31.85], [4.98, 7.46, 31.8], [0.52, 6.75, 30.32], [2.25, 7.48, 30.3], [1.45, 4.08, 46.81], [3.02, 4.93, 47.0], [4.03, 4.21, 45.62], [0.3, 4.9, 45.6], [1.27, 4.21, 44.02], [3.1, 4.87, 44.04], [4.03, 4.21, 42.52], [0.33, 4.87, 42.52], [1.27, 4.21, 41.0], [3.1, 4.87, 41.0], [4.03, 4.21, 39.47], [0.33, 4.87, 39.47], [1.27, 4.21, 37.95], [3.1, 4.87, 37.95], [4.03, 4.21, 36.43], [0.33, 4.87, 36.43], [1.27, 4.21, 34.91], [3.1, 4.87, 34.91], [4.03, 4.21, 33.39], [0.33, 4.87, 33.38], [1.28, 4.18, 31.88], [3.08, 4.9, 31.9], [3.99, 4.3, 30.37], [0.36, 4.73, 30.32]], "largest_force_eV_per_A": 0.086}, "notes_on_the_results": {"warnings": ["Alone, the slab of SiC has states deep in its gap, as a face that isn't fully reconstructed does. Its bare levels, the dipole and the work may therefore be far from a real surface's, and so may the line-up where the crystals hardly bond."]}, "run_times": ["structure search with the learned potential PET-MAD and D3 (120 atoms): 338 s on 16 vCPUs (AMD EPYC).", "r²SCAN+rVV10 potentials and edges of a bulk crystal in our DFT code, 2 runs (2 to 4 atoms): 6 to 7 s each on 16 vCPUs (Intel Xeon).", "HSE06 band edges of a bulk crystal in our DFT code, 2 runs (2 to 4 atoms): 6 to 8 s each on 16 vCPUs (AMD EPYC, Intel Xeon).", "r²SCAN+rVV10 relaxation of a slab in our DFT code, 3 runs (48 to 120 atoms): 60 to 426 s each on 16 vCPUs (AMD EPYC, Intel Xeon).", "r²SCAN+rVV10 single point of a slab in our DFT code, 3 runs (48 to 120 atoms): 31 to 121 s each on 16 vCPUs (AMD EPYC)."]}